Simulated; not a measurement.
{"series": "Covers on the 1.24 nm (010) film of TiSi2 (C54) with both faces ending in Si that, as cut, lies 0.72 Å above the next layer, of Ti", "what_changes": "the element on its upper face, at 4.9 atoms per nm²", "about": "These values are gathered from the members' own records, and the series may have further members that aren't given here. A pair of members is compared in the methods that have both. The methods disagree on it if two put it in opposite orders, each by more than any stated margin, and it's otherwise too close to tell if one is within that margin. Signs are counted likewise. A percentage is null where the mean size is within the margin. Agreement between methods doesn't show that they're right.", "quantities": [{"quantity": "the change in the ballistic conductance along [100], in % of the bare film's", "methods_and_checks": ["Plane-wave DFT in VASP, for perfect, free-standing cuts through the crystal, relaxed in r²SCAN, and scaled to each other method's lattice. The cover has one atom in each repeat of the bare film, or 4.9 per nm². It's perfectly ordered, so it changes the bands but scatters nothing. Its atoms lie 4.8 Å apart, in rows that are 4.3 Å apart and run at 0° to [100] and 61° to [10-1]. Sizes are nominal. The ballistic conductance counts the open channels at 300 K, and isn't a resistivity. It hasn't been checked against measurements."], "members": [{"member": "Cl", "r²SCAN": -22.0, "PBEsol": -22.0, "RPBE": -22.0}, {"member": "F", "r²SCAN": -25.0, "PBEsol": -25.0, "RPBE": -24.0}, {"member": "H", "r²SCAN": -12.0, "PBEsol": -12.0, "RPBE": -12.0}, {"member": "N", "note": "An atom moved by 0.7 Å from the bare film, so this has partly rebuilt itself, and may no longer have the named faces or the crystal's packing.", "r²SCAN": -26.0, "PBEsol": -26.0, "RPBE": -26.0}, {"member": "O", "r²SCAN": -9.0, "PBEsol": -10.0, "RPBE": -10.0}], "agreement": {"margin": 3.0, "all methods": {"on_each_member's_sign": {"agree": 5, "disagree": 0}, "on_each_pair's_order": {"agree": 7, "disagree": 0, "too_close_to_tell": 3}}, "PBEsol against r²SCAN": {"on_each_member's_sign": {"agree": 5, "disagree": 0}, "on_each_pair's_order": {"agree": 7, "disagree": 0, "too_close_to_tell": 3}, "mean_difference": -0.2, "mean_absolute_difference_as_percent_of_the_mean_size": 1.1, "mean_absolute_difference_in_changes_between_members_as_percent_of_their_mean_size": 4.3}, "RPBE against r²SCAN": {"on_each_member's_sign": {"agree": 5, "disagree": 0}, "on_each_pair's_order": {"agree": 7, "disagree": 0, "too_close_to_tell": 3}, "mean_difference": 0.0, "mean_absolute_difference_as_percent_of_the_mean_size": 2.1, "mean_absolute_difference_in_changes_between_members_as_percent_of_their_mean_size": 8.5}}}, {"quantity": "the change in the ballistic conductance along [10-1], in % of the bare film's", "methods_and_checks": ["Plane-wave DFT in VASP, for perfect, free-standing cuts through the crystal, relaxed in r²SCAN, and scaled to each other method's lattice. The cover has one atom in each repeat of the bare film, or 4.9 per nm². It's perfectly ordered, so it changes the bands but scatters nothing. Its atoms lie 4.8 Å apart, in rows that are 4.3 Å apart and run at 0° to [100] and 61° to [10-1]. Sizes are nominal. The ballistic conductance counts the open channels at 300 K, and isn't a resistivity. It hasn't been checked against measurements."], "members": [{"member": "Cl", "r²SCAN": -23.0, "PBEsol": -22.0, "RPBE": -23.0}, {"member": "F", "r²SCAN": -23.0, "PBEsol": -22.0, "RPBE": -23.0}, {"member": "H", "r²SCAN": -16.0, "PBEsol": -15.0, "RPBE": -16.0}, {"member": "N", "note": "An atom moved by 0.7 Å from the bare film, so this has partly rebuilt itself, and may no longer have the named faces or the crystal's packing.", "r²SCAN": -24.0, "PBEsol": -24.0, "RPBE": -24.0}, {"member": "O", "r²SCAN": -10.0, "PBEsol": -10.0, "RPBE": -10.0}], "agreement": {"margin": 3.0, "all methods": {"on_each_member's_sign": {"agree": 5, "disagree": 0}, "on_each_pair's_order": {"agree": 7, "disagree": 0, "too_close_to_tell": 3}}, "PBEsol against r²SCAN": {"on_each_member's_sign": {"agree": 5, "disagree": 0}, "on_each_pair's_order": {"agree": 7, "disagree": 0, "too_close_to_tell": 3}, "mean_difference": 0.6, "mean_absolute_difference_as_percent_of_the_mean_size": 3.1, "mean_absolute_difference_in_changes_between_members_as_percent_of_their_mean_size": 8.6}, "RPBE against r²SCAN": {"on_each_member's_sign": {"agree": 5, "disagree": 0}, "on_each_pair's_order": {"agree": 7, "disagree": 0, "too_close_to_tell": 3}, "mean_difference": 0.0, "mean_absolute_difference_as_percent_of_the_mean_size": 0.0, "mean_absolute_difference_in_changes_between_members_as_percent_of_their_mean_size": 0.0}}}]}